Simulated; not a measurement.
{"material": "R-3m Bi₂Te₃(0001) on P-3m1 GeSb₄Te₇(0001)", "family": "junctions of semiconductors and insulators", "design": {"substrate": "GeSb4Te7", "film": "Bi2Te3", "fit": 1}, "method": "Our DFT code. r²SCAN+rVV10 with PAW at 480 eV and a dipole correction, on two stoichiometric slabs that meet at one interface, in vacuum. A metal's slab is about 12 Å thick, and another's about 18 to 22 Å, or less in the densest crystals. The learned potential PET-MAD, with D3, thins the strained film, relaxes each slab's far face, and searches the placings of a few stored endings. It moves a magnetic metal, and some other magnets, only as a whole, and those thin as a usual metal does. For up to three pairs of endings, DFT then relaxes up to 6 Å on each side of the interface, with the rest of the film rigid, and the same atoms of each slab alone. The values are those of the pair with the highest work of separation less the cost of its two cuts, which is the potential's less what the bare slabs gain in DFT. Band edges are the unstrained bulk crystals' in HSE06, plus spin–orbit shifts from r²SCAN in VASP where an element is as heavy as Cu (in a magnet, only with Se, Br, Te or I). They are lined up by the atoms' potentials in each slab's middle, and followed to the interface along any field there. Where a metal's carriers enter r²SCAN's own bands, they are read just behind the relaxed atoms. The crystals were relaxed once beforehand in VASP's r²SCAN+rVV10, and PET-MAD ranked their faces.", "check_against_measurements": {"summary": "The valence offsets were compared with published measurements on 103 pairs, whatever face was measured, and the conduction offsets on 40, many of them derived from measured gaps. They were 0.91 and 0.93 eV off (root mean square). Half of the valence offsets were within 0.38 eV, but 19 missed by over 1 eV, and the worst by 3.9 eV. Sorted afterwards, those with a face that is said to be made neutral by a partly filled plane, or with a warning of a field, did no better than predicting no change, and those with a gap of over 6 eV were about 1.2 eV off. The work and the dipole are unchecked. About a fifth of the library was added after this comparison: most of its magnets, ordered alloys and semimetals, every crystal of over 24 atoms, and those with Pr, Nd or a noble gas.", "properties": {"valence offset": {"bar": "missed, with a mean error in a change of 0.92 eV, against a bar of 0.35 and 1.76 for predicting no change", "least_change_taken_as_resolved": "0.95 eV"}, "conduction offset": {"bar": "missed, with a mean error in a change of 0.70 eV, against a bar of 0.35 and 1.42 for predicting no change", "least_change_taken_as_resolved": "0.95 eV"}}}, "known_limit": "Our DFT code often warns that a k-mesh, which is shifted off Γ, lacks the crystal's symmetry. For 107 bulk crystals with that warning, the HSE06 gaps were within 0.1 eV of VASP's. Its effect on the slabs is untested.", "no_result": "The band edges of bulk GeSb₄Te₇ couldn't be calculated, so no DFT was run on the interface. The electrons did not reach self-consistency.", "run_times": ["structure search with the learned potential PET-MAD and D3 (27 atoms): 74 s on 16 vCPUs (AMD EPYC).", "r²SCAN+rVV10 potentials and edges of a bulk crystal in our DFT code, 2 runs (5 to 12 atoms): 7 to 17 s each on 16 vCPUs (AMD EPYC).", "HSE06 band edges of a bulk crystal in our DFT code, 2 runs (5 to 12 atoms): 10 to 36 s each on 16 vCPUs (AMD EPYC)."]}